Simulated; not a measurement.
{"film": "amorphous In–Ga–Zn oxide (In:Ga:Zn = 5:1:6)", "defect": "an oxygen vacancy", "series": "Oxygen vacancies in amorphous In–Ga–Zn oxide (In:Ga:Zn = 5:1:6), from site to site", "method": "Plane-wave PAW DFT in our DFT code, at the one k-point (¼, ¼, ¼) and at the film's own fixed lattice. r²SCAN found the structures, with the middle of a smooth cutoff at 330 eV in the searches and then at 540 eV. HSE06, DD-PBE0 and HISS are single points at those structures, at 510 eV. DD-PBE0 has 1/ε∞ = 0.256 of exact exchange, by the film's calculated ε∞, and HISS is a double range-separated hybrid. An even number of electrons was relaxed without spin, and then tested for a lower magnetic state in r²SCAN, but in the hybrids only at saddles with a narrow gap. \"HSE06, relaxed\" is no single point, but has each structure converged again in HSE06. At each charge DFT relaxed starting structures about the site, and for a full shell that stayed there a learned potential proposed more. The lowest form at the site was taken, which needn't be the lowest in the cell. Where hops were searched, it then settled, step by step, into any lower minimum that it reaches with its electrons kept, either over less than 0.2 eV or, if that minimum is no hop away, by a way no higher than its lowest hop. Values are for the settled form unless they say otherwise. A vacancy lies at that O site of the perfect film which is left over when all O are matched to those by the least movement, so it can move while trapped electrons stay on some of the same metals. An ionised one often settles at another site, and its main level then includes that move. Annealing, which wasn't done, would let an ionised one find lower sites and the glass close up further about it, and so raise its levels. A hop moves an O or H by over 1.5 Å to another site, or changes what an H is bonded to. It keeps any trapped electrons at every minimum and saddle on its way, and in r²SCAN has a barrier back of at least 0.15 eV. Its barrier is r²SCAN's highest saddle over the start, with no zero-point energy or correction for images. Where it has several, those within 0.1 eV of that one were tested too, and some lower ones, as where its prefactor is large. Its rate adds the waiting time over any of them that lengthens the wait by a quarter or more in some method. An untested one may still be the slowest. A rate is along that one way, and counts no time in any minimum but the start. A hop's end may fall further. A single hop may be undone, so these aren't the activation energies of diffusion. Climbing-image nudged elastic bands (NEBs) ran towards the likeliest neighbouring minima. A saddle was sought at each hump, and any that converged was relaxed down both sides, until saddles, or NEBs with no hump, joined the two ends, or a few rounds had run. The lowest hops found are given, with each sort of end in turn. Rates are from harmonic transition-state theory with quantum modes and no thermal expansion, times Skodje and Truhlar's tunnelling factor for a parabolic barrier. A prefactor is one saddle's rate divided by exp(−barrier/kT), so it includes the zero-point energy, which the barrier leaves out. Every method's rate has r²SCAN's prefactor, in which any other mode within 15 cm⁻¹ of zero counts as 15. The modes are the whole cell's, at the lower cutoff. Structures and charges are r²SCAN's. In, Ga and Zn count as bonded to O within 2.65, 2.35 and 2.5 Å, and to H within 2.45, 2.2 and 2.25. A bond to O is broken or made if it passes that by 0.15 Å on both sides. Coordinates are in Å from the O, the vacant site, the H or the middle of two H.", "film's_making": "The film is modelled by 7 cubic, periodic and stoichiometric cells of 162 atoms, with no surface and no hydrogen of their own. A learned potential cooled each from a melt, at 10 K/ps from 1,900 to 700 K, at no pressure. 1 more of this film's cells was dropped for beginning to crystallise. r²SCAN relaxed the cells to zero pressure, though a cube keeps a shear stress of about 1 GPa, and aged them: it put a vacancy (neutral, and +2) or a proton at each O, or a hydride beside each metal atom, relaxed, undid that and relaxed again, and kept any form that was over 0.04 eV lower with no O–O or metal–metal bond. A wider search can still find lower ones. A sputtered or ALD film isn't made so, and its structure may differ.", "known_errors": "At 34 sites r²SCAN's search was repeated with twice the effort and another seed. Of their 50 lowest barriers, 37 stayed within 0.05 eV. The rest moved by a median of 24%, and three several-fold, mostly as the defect began in another form. At the full cutoff and with opposite finite differences, 12 hops' r²SCAN prefactors moved by 0.08 of a decade (root mean square; 20%), but the harmonic approximation itself wasn't tested. Converged again in cells eight times as large, in r²SCAN at the lower cutoff, 61 barriers moved by 0.10 eV (root mean square; 12% of their mean), and most where the defect rearranges the film widely. Nine more had saddles whose filled level lay over r²SCAN's conduction edge or within 0.3 eV of it, and at least four of those ionised. Even with their electrons kept at the defect, the nine fell by 25% on average (17% in HSE06 at those structures), and two by over 75%. At the same structures, 31 r²SCAN barriers differed in VASP by 0.05 eV (root mean square; 6%). Against the RPA at the same structures, 36 barriers of defects with H were on average 12% lower in r²SCAN, and 7 to 8% in HSE06 and DD-PBE0, while HISS's scattered by 12%. For 24 of bare vacancies, the root mean square difference was 5% in HSE06 and DD-PBE0, 10% in r²SCAN and 14% in HISS. ", "lab_check": "We found no measured barrier or rate that is known to be this defect's, so these values are unchecked. Models of films' anneals and transistors' drift that were built on like calculations have missed their tests against measurements.", "cell": {"atoms": "In30 Ga6 Zn36 O90", "side_Å": 12.75, "film's_density_g/cm³": 6.14}, "site": "cell 4, site 115 (InGaZn2), an O that was chosen at random, apart from its cell's others", "charges": [{"charge": "+2", "start": {"vacant_O_site_in_the_perfect_film": {"its_metals_(and_how_many_O_each_has)": "Ga at 1.85 Å (5 O), Zn at 2.00 Å (5 O), In at 2.09 Å (5 O), Zn at 2.11 Å (4 O)", "Bader_charge_e": -1.31, "electron's_potential_energy_over_the_mean_at_O_eV": -0.22}}, "search": "13 relaxations at neighbouring places, 17 NEBs and 15 saddles", "hops": [{"hop": "the vacancy moves", "saddles_on_the_way": 2, "at_the_highest": "a rearrangement on the way", "film's_change": {"furthest_move": "O by 1.77 Å", "move_over_0.5_Å": "1 O and 2 Zn", "bonds_broken": "2 In–O and 2 Zn–O", "bonds_made": "2 In–O and 2 Zn–O"}, "saddle": {"its_unstable_mode_moves_most": "O", "moving_O's_metals": "Ga at 1.79 Å (4 O), Zn at 1.99 Å (5 O), Zn at 2.10 Å (4 O)", "atoms_within_3.5_Å_of_the_moving_O_xyz": "O 0.00 0.00 0.00; Ga 0.61 1.67 -0.24; Zn -0.35 -1.86 -0.61; Zn -1.68 0.07 1.26; In 1.95 -0.15 1.90; O -1.77 -1.81 1.03; O 1.61 1.86 1.34; O -1.85 -1.50 -1.77; O -0.95 1.04 2.75; O 1.43 2.11 -1.76; O -0.60 3.05 0.22; In -1.70 0.42 -2.59; O 1.35 -2.56 -1.34; In 3.04 -1.21 -1.08", "imaginary_wavenumber_cm⁻¹": 128}, "end": {"metals_about_the_emptied_site": "In2GaZn"}, "end_over_the_start_eV": {"r²SCAN": -0.22, "HSE06": -0.34, "DD-PBE0": -0.35, "HISS": -0.53, "HSE06, relaxed": -0.33}, "barrier_eV": {"r²SCAN": 0.33, "HSE06": 0.29, "DD-PBE0": 0.28, "HISS": 0.2, "HSE06, relaxed": 0.29}, "barrier's_range_across_methods": {"eV": 0.13, "percent_of_their_mean": 48}, "repeats": [{"method": "Exact exchange with RPA correlation in our DFT code, on r²SCAN's orbitals, with a screening cutoff of 200 eV and at the same k-point and structures. The program warns of so coarse a mesh, but in one InGaZnO₄ cell a 2×2×2 one moved a level and two barriers by under 0.01 eV (about 1% of a barrier).", "barrier_eV": 0.35}], "zero-point_change_eV": 0.03, "other_saddles_that_slow_it": [{"over_r²SCAN's_highest_eV": {"r²SCAN": -0.09, "HSE06": -0.05, "DD-PBE0": -0.05, "HISS": 0.01}, "imaginary_wavenumber_cm⁻¹": 40, "zero-point_change_eV": 0.01, "prefactor_THz": {"100 °C": 2.9, "250 °C": 3.2, "400 °C": 3.3}}], "rates": {"100 °C": {"prefactor_THz": 0.61, "log10_of_the_rate_per_second": {"r²SCAN": 7.3, "HSE06": 7.9, "DD-PBE0": 7.9, "HISS": 9.0, "HSE06, relaxed": 7.8}, "range_in_decades": 1.7}, "250 °C": {"prefactor_THz": 0.74, "log10_of_the_rate_per_second": {"r²SCAN": 8.6, "HSE06": 9.1, "DD-PBE0": 9.1, "HISS": 9.8, "HSE06, relaxed": 9.0}, "range_in_decades": 1.2}, "400 °C": {"prefactor_THz": 0.81, "log10_of_the_rate_per_second": {"r²SCAN": 9.4, "HSE06": 9.7, "DD-PBE0": 9.7, "HISS": 10.3, "HSE06, relaxed": 9.7}, "range_in_decades": 0.9}}, "notes": ["Its rates count the other saddle given too, while the barrier and the prefactor beside them are those of r²SCAN's highest alone. A height over it is from single points at both saddles, as the search left them, with spin tested only at a narrow gap. Relaxed HSE06 takes HSE06's."]}, {"hop": "the vacancy moves", "saddles_on_the_way": 2, "at_the_highest": "a rearrangement on the way", "film's_change": {"furthest_move": "O by 2.66 Å", "move_over_0.5_Å": "8 O, 1 Zn, 1 Ga and 1 In", "bonds_broken": "5 In–O, 1 Ga–O and 3 Zn–O", "bonds_made": "7 In–O, 2 Ga–O and 1 Zn–O"}, "saddle": {"its_unstable_mode_moves_most": "O", "moving_O's_metals": "In at 2.04 Å (5 O), Zn at 2.04 Å (5 O), In at 2.06 Å (5 O)", "atoms_within_3.5_Å_of_the_moving_O_xyz": "O 0.00 0.00 0.00; In 0.86 -0.37 1.81; Zn -1.63 -0.98 -0.74; In 0.96 1.35 -1.23; Ga 1.15 -2.08 -0.43; O -0.19 -2.07 -1.58; O 2.53 -0.98 0.03; O -2.63 0.22 0.71; O 0.62 -2.47 1.49; O -0.95 2.32 -1.64; Ga -1.93 1.13 2.10; O 1.17 2.91 0.16; O -0.56 0.45 3.09; Zn -2.74 1.46 -0.95; O -2.40 0.04 -2.30", "imaginary_wavenumber_cm⁻¹": 69}, "end": {"metals_about_the_emptied_site": "InGaZn"}, "end_over_the_start_eV": {"r²SCAN": -0.51, "HSE06": -0.35, "DD-PBE0": -0.36, "HISS": -0.31, "HSE06, relaxed": -0.36}, "barrier_eV": {"r²SCAN": 0.53, "HSE06": 0.44, "DD-PBE0": 0.43, "HISS": 0.29, "HSE06, relaxed": 0.45}, "barrier's_range_across_methods": {"eV": 0.23, "percent_of_their_mean": 54}, "zero-point_change_eV": 0.03, "other_saddles_that_slow_it": [{"over_r²SCAN's_highest_eV": {"r²SCAN": -0.06, "HSE06": 0.14, "DD-PBE0": 0.15, "HISS": 0.39}, "imaginary_wavenumber_cm⁻¹": 188, "zero-point_change_eV": -0.03, "prefactor_THz": {"100 °C": 16.0, "250 °C": 14.0, "400 °C": 14.0}}], "rates": {"100 °C": {"prefactor_THz": 36.0, "log10_of_the_rate_per_second": {"r²SCAN": 6.3, "HSE06": 5.4, "DD-PBE0": 5.3, "HISS": 3.9, "HSE06, relaxed": 5.2}, "range_in_decades": 2.4}, "250 °C": {"prefactor_THz": 49.0, "log10_of_the_rate_per_second": {"r²SCAN": 8.3, "HSE06": 7.6, "DD-PBE0": 7.5, "HISS": 6.6, "HSE06, relaxed": 7.5}, "range_in_decades": 1.8}, "400 °C": {"prefactor_THz": 56.0, "log10_of_the_rate_per_second": {"r²SCAN": 9.4, "HSE06": 8.8, "DD-PBE0": 8.8, "HISS": 8.0, "HSE06, relaxed": 8.7}, "range_in_decades": 1.4}}, "notes": ["Its rates count the other saddle given too, while the barrier and the prefactor beside them are those of r²SCAN's highest alone. A height over it is from single points at both saddles, as the search left them, with spin tested only at a narrow gap. Relaxed HSE06 takes HSE06's."]}, {"hop": "the vacancy moves", "saddles_on_the_way": 2, "film's_change": {"furthest_move": "O by 2.03 Å", "move_over_0.5_Å": "2 O and 3 Zn", "bonds_broken": "4 In–O and 3 Zn–O", "bonds_made": "5 In–O and 2 Zn–O"}, "saddle": {"its_unstable_mode_moves_most": "O", "moving_O's_metals": "Ga at 1.83 Å (4 O), Zn at 1.95 Å (4 O), Zn at 2.12 Å (4 O), In at 2.47 Å (5 O)", "atoms_within_3.5_Å_of_the_moving_O_xyz": "O 0.00 0.00 0.00; Ga 1.69 -0.47 -0.54; Zn -1.83 0.47 -0.48; Zn -0.71 -1.63 1.15; In 0.99 0.88 2.09; O 2.64 0.40 0.81; O -2.52 -1.06 0.57; O 0.76 -1.16 2.45; O -2.21 1.75 1.08; O 2.05 -2.23 -0.19; O 2.37 0.18 -2.05; In -0.76 -1.37 -2.79; O -2.31 1.65 -1.92", "imaginary_wavenumber_cm⁻¹": 60}, "end": {"metals_about_the_emptied_site": "In3Ga"}, "end_over_the_start_eV": {"r²SCAN": -0.6, "HSE06": -0.71, "DD-PBE0": -0.71, "HISS": -0.89, "HSE06, relaxed": -0.7}, "barrier_eV": {"r²SCAN": 0.56, "HSE06": 0.57, "DD-PBE0": 0.57, "HISS": 0.53, "HSE06, relaxed": 0.57}, "barrier's_range_across_methods": {"eV": 0.04, "percent_of_their_mean": 7}, "zero-point_change_eV": 0.02, "rates": {"100 °C": {"prefactor_THz": 5.0, "log10_of_the_rate_per_second": {"r²SCAN": 5.2, "HSE06": 5.0, "DD-PBE0": 5.0, "HISS": 5.5, "HSE06, relaxed": 5.0}, "range_in_decades": 0.5}, "250 °C": {"prefactor_THz": 6.0, "log10_of_the_rate_per_second": {"r²SCAN": 7.4, "HSE06": 7.3, "DD-PBE0": 7.3, "HISS": 7.6, "HSE06, relaxed": 7.3}, "range_in_decades": 0.4}, "400 °C": {"prefactor_THz": 6.4, "log10_of_the_rate_per_second": {"r²SCAN": 8.6, "HSE06": 8.5, "DD-PBE0": 8.6, "HISS": 8.8, "HSE06, relaxed": 8.5}, "range_in_decades": 0.3}}}]}, {"charge": "0", "start": {"vacant_O_site_in_the_perfect_film": {"its_metals_(and_how_many_O_each_has)": "Ga at 1.85 Å (5 O), Zn at 2.00 Å (5 O), In at 2.09 Å (5 O), Zn at 2.11 Å (4 O)", "Bader_charge_e": -1.31, "electron's_potential_energy_over_the_mean_at_O_eV": -0.22}, "trapped_electrons": {"of_the_highest_filled_level": "In with 4 O has 18% (and gains 0.62 e), Ga with 4 O has 13% (and gains 0.40 e), Zn with 4 O has 7% (and gains 0.14 e)", "closest_of_those_metals": "In–Ga at 2.85 Å, against 3.41 in the perfect film"}}, "search": "14 relaxations at neighbouring places, 12 NEBs and 15 saddles", "ionising": "It can give electrons to the conduction band. In r²SCAN the lowest such way found has its top 0.91 eV over the start. That is only an upper bound, and has no rate, since the band lies well over its true edge at this k-point. That way is lower than any hop that was found at this charge, so in r²SCAN it would probably ionise first.", "hops": [{"hop": "the vacancy moves", "saddles_on_the_way": 2, "film's_change": {"furthest_move": "O by 2.13 Å", "move_over_0.5_Å": "2 O and 2 Zn", "bonds_broken": "2 In–O and 3 Zn–O", "bonds_made": "2 In–O and 2 Zn–O"}, "saddle": {"its_unstable_mode_moves_most": "O", "moving_O's_metals": "Ga at 1.84 Å (4 O), Zn at 1.94 Å (4 O), In at 2.51 Å (5 O), In at 2.57 Å (5 O)", "atoms_within_3.5_Å_of_the_moving_O_xyz": "O 0.00 0.00 0.00; Ga 1.58 -0.93 -0.14; Zn -1.94 0.05 -0.08; In 0.91 2.31 -0.32; In 0.72 0.61 2.39; O 2.47 -0.36 1.42; O 2.38 -0.31 -1.62; In -0.82 -1.77 -2.24; Zn -1.10 -2.17 1.78; O -2.34 1.32 1.51; O -2.48 1.24 -1.52; O -2.67 -1.44 0.96; O 0.17 -1.34 2.90; O 1.84 -2.71 0.20; O -0.64 0.08 -3.33; O 0.95 2.15 -2.45; Zn 1.33 0.37 -3.18; Zn -1.05 2.01 -2.67", "imaginary_wavenumber_cm⁻¹": 232}, "end": {"trapped_electrons": {"of_the_highest_filled_level": "In with 4 O has 20% (and gains 0.66 e), In with 4 O has 15% (and gains 0.45 e)", "closest_of_those_metals": "In–In at 2.95 Å, against 3.75 in the perfect film"}, "metals_about_the_emptied_site": "In2GaZn"}, "end_over_the_start_eV": {"r²SCAN": -0.11, "HSE06": -0.23, "DD-PBE0": -0.25, "HISS": -0.44, "HSE06, relaxed": -0.22}, "barrier_eV": {"r²SCAN": 1.21, "HSE06": 1.39, "DD-PBE0": 1.46, "HISS": 1.69, "HSE06, relaxed": 1.4}, "barrier's_range_across_methods": {"eV": 0.48, "percent_of_their_mean": 34}, "zero-point_change_eV": -0.02, "rates": {"100 °C": {"prefactor_THz": 69.0, "log10_of_the_rate_per_second": {"DD-PBE0": -5.8}}, "250 °C": {"prefactor_THz": 71.0, "log10_of_the_rate_per_second": {"DD-PBE0": -0.2}}, "400 °C": {"prefactor_THz": 72.0, "log10_of_the_rate_per_second": {"DD-PBE0": 2.9}}}, "notes": ["At the saddle, in r²SCAN, HSE06, HISS and relaxed HSE06, the highest filled level lies over the conduction edge or within 0.3 eV of it, so in a larger cell the band may take its electrons."]}]}], "note_on_the_runs": "A run of rough relaxations has up to four, with the time of all and the steps of the longest.", "run_times": ["rough r²SCAN relaxations of a search, in our DFT code, 8 runs (161 atoms): 101 to 346 s each on 8 vCPUs (AMD EPYC, Intel Xeon).", "rough r²SCAN bands, with their saddles and descents, in our DFT code, 29 runs (161 atoms): 82 to 955 s each on 8 vCPUs (AMD EPYC, Intel Xeon).", "r²SCAN saddle search and single point, in our DFT code, 5 runs (161 atoms): 175 to 276 s each on 8 vCPUs (AMD EPYC).", "single points in HSE06, DD-PBE0, HISS, with the search for lower states, in our DFT code, 8 runs (161 atoms): 36 to 94 s each on one H200.", "HSE06 saddle search and single point, in our DFT code, 4 runs (161 atoms): 26 to 27 s each on one H200.", "r²SCAN relaxation and single point, in our DFT code, 4 runs (161 atoms): 136 to 165 s each on 8 vCPUs (AMD EPYC).", "HSE06 relaxation and single point, in our DFT code, 4 runs (161 atoms): 19 to 21 s each on one H200.", "the whole cell's rough r²SCAN force constants, by finite differences, in our DFT code, 6 runs (161 atoms): 152 to 181 s each on one H200.", "single point with r²SCAN, then the RPA, in our DFT code, 2 runs (161 atoms): 79 to 84 s each on one H200.", "single point with r²SCAN, then the RPA, in our DFT code (161 atoms): 84 s on one H100.", "the whole cell's rough r²SCAN force constants, by finite differences, in our DFT code, 2 runs (161 atoms): 178 to 191 s each on one H100.", "single points in r²SCAN, HSE06, DD-PBE0, HISS, with the search for lower states, in our DFT code, 4 runs (161 atoms): 40 to 53 s each on one H100."]}